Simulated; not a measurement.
{"material": "Ruddlesden–Popper Ba₃Ti₂O₇, stress-free", "wanted": "its energy against competing phases", "series": ["Ruddlesden–Popper A₃Ti₂O₇, stress-free: A changes", "Ruddlesden–Popper Baₙ₊₁TiₙO₃ₙ₊₁, stress-free: n changes", "Ruddlesden–Popper Ba₃M₂O₇, stress-free: M changes"], "method": "Plane-wave PAW DFT in VASP 6.6.1 (a patched build, r10), at 0 K and without spin, in a neutral periodic cell, Ba₆Ti₄O₁₄. It has a cutoff of 600 eV, mostly the GW potentials, a correction for Pulay stress, and 16 k-points, moved a quarter of a step off Γ. The learned potential PET-MAD searched for distortions from 34 shaken starts, and PBEsol relaxed its lowest 3 minima and went on from the lowest. Each functional relaxed the atoms and the lattice itself, and went on downhill wherever a vibration at Γ was unstable, alone or with a strain, whose stiffness was taken from the learned potential. So only distortions with this cell's period were tried. Each other phase has its own search and relaxations, in a cell and on a k-mesh of its own. HSE06's energies are for the r²SCAN+rVV10 structures, as PBEsol's on a fine k-mesh plus the hybrid's change from it on a coarse one.", "definitions": "A formula unit is that of the undoped host, Ba₃Ti₂O₇, with its share of any added or missing atoms. Energies have no zero-point or thermal part, and no surfaces. A cell's framework is the bonds of the cations on Ti's sites, up to 1.3 times each one's mean length. The cell counts as its phase while it keeps most of the ideal framework's bonds, gains few others, and keeps roughly its shape, so it may be tilted, distorted, or rebuilt around a dopant. Coordinations are Hoppe's effective ones. Other compounds of these elements, which weren't tried, may lie lower.", "known_errors": ["These energies have no check against measurements for such oxides.", "In four cases, finer k-meshes moved these energies by up to 1.5 meV per formula unit (6% of that difference), and HSE06's by up to 4 meV (1% of that one).", "The learned potential slightly favours polar forms. Of the first 135 cells that were searched again from another seed, two ended lower, by 1 and 4 meV per formula unit. "], "a_formula_unit_could_split_into": {"perovskite BaTiO₃": 2.0, "rock-salt BaO": 1.0}, "its energy over the compounds into which it could split, in meV per formula unit": {"r²SCAN+rVV10": -377.2, "PBEsol": -391.0, "LDA": -409.4, "HSE06": -403.3, "methods_agree_on_the_sign": "yes"}, "each_phase_in_r²SCAN+rVV10": {"Ruddlesden–Popper": {"space_group": "Fmm2", "a_b_c_A": [4.01, 4.01, 21.197], "volume_per_formula_unit_A3": 170.43, "mean_bond_A_and_coordination": {"Ba": [2.802, 9.9], "Ti": [1.972, 5.6]}, "framework's_bonds": {"ideal": 24, "lost": 0, "new": 0}, "largest_shift_from_an_ideal_site_A": 0.13, "HSE06_gap_eV": 3.78}, "perovskite BaTiO₃": {"space_group": "R3m", "a_b_c_A": [4.005, 4.005, 4.007], "volume_per_formula_unit_A3": 64.27, "mean_bond_A_and_coordination": {"Ba": [2.829, 11.9], "Ti": [1.952, 5.1]}, "framework's_bonds": {"ideal": 24, "lost": 0, "new": 0}, "largest_shift_from_an_ideal_site_A": 0.19, "HSE06_gap_eV": 3.87}, "rock-salt BaO": {"space_group": "Fm-3m", "a_b_c_A": [5.521, 5.521, 5.521], "volume_per_formula_unit_A3": 42.08, "mean_bond_A_and_coordination": {"Ba": [2.761, 6.0]}, "framework's_bonds": {"ideal": 48, "lost": 0, "new": 0}, "largest_shift_from_an_ideal_site_A": 0.0, "HSE06_gap_eV": 3.31}}, "run_times": ["a search with the learned potential PET-MAD, 3 runs (16 to 24 atoms): 40 to 81 s each on 16 vCPUs (AMD EPYC).", "PBEsol relaxation in VASP, 10 runs (16 to 24 atoms): 166 to 583 s each on 16 vCPUs (AMD EPYC, Intel Xeon).", "PBEsol forces on displaced atoms in VASP, 6 runs (16 to 24 atoms): 486 to 901 s each on 16 vCPUs (AMD EPYC, Intel Xeon).", "r²SCAN+rVV10 relaxation in VASP, 3 runs (16 to 24 atoms): 628 to 1,218 s each on 16 vCPUs (AMD EPYC).", "PBEsol permittivity and Born charges by perturbation theory in VASP, 4 runs (16 to 24 atoms): 1,006 to 1,341 s each on 16 vCPUs (AMD EPYC, Intel Xeon).", "r²SCAN+rVV10 forces on displaced atoms in VASP, 7 runs (16 to 24 atoms): 663 to 1,448 s each on 16 vCPUs (AMD EPYC).", "r²SCAN+rVV10 relaxation under constant forces in VASP, 5 runs (24 atoms): 1,152 to 2,019 s each on 16 vCPUs (AMD EPYC, Intel Xeon).", "r²SCAN+rVV10 levels on a fine mesh in VASP (24 atoms): 336 s on 16 vCPUs (Intel Xeon).", "PBEsol relaxation under constant forces in VASP, 2 runs (24 atoms): 392 to 735 s each on 16 vCPUs (AMD EPYC, Intel Xeon).", "PBEsol levels on a fine mesh in VASP, 4 runs (16 to 24 atoms): 158 to 291 s each on 16 vCPUs (AMD EPYC).", "LDA relaxation in VASP, 3 runs (16 to 24 atoms): 174 to 607 s each on 16 vCPUs (AMD EPYC, Intel Xeon).", "LDA forces on displaced atoms in VASP, 4 runs (16 to 24 atoms): 439 to 961 s each on 16 vCPUs (AMD EPYC).", "LDA permittivity and Born charges by perturbation theory in VASP (24 atoms): 1,079 s on 16 vCPUs (Intel Xeon).", "LDA relaxation under constant forces in VASP, 3 runs (24 atoms): 292 to 1,270 s each on 16 vCPUs (AMD EPYC, Intel Xeon).", "LDA levels on a fine mesh in VASP (24 atoms): 194 s on 16 vCPUs (AMD EPYC).", "HSE06 single point in VASP, 3 runs (16 to 24 atoms): 410 to 621 s each on 32 vCPUs (AMD EPYC).", "dielectric-dependent hybrid single point in VASP (24 atoms): 527 s on 32 vCPUs (AMD EPYC)."]}